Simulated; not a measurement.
{"formula": "Ba3YZn4", "space_group": "P4/mmm", "property": "plasma frequency and Fermi velocity", "method": {"name": "r²SCAN", "program": "The DFT code and BoltzTraP2 26.3.1", "known_error": "In our tests on 28 metals, its plasma frequencies missed the measured ones by 13% in the median and were mostly too high, most of all in the magnets Fe and FeSn, at 1.7 and 2.6 times the measured."}, "notes": ["BoltzTraP2 interpolated the bands from 1377 irreducible k-points. The sums over the Fermi surface are at 300 K, without spin–orbit coupling. The plasma frequency is Drude's, unscreened. All electrons are taken to have one mean free path λ, which isn't calculated. Correlations that make electrons heavier are left out."], "caution": "The crystal's structure or ground state is in some doubt; see the notes after the results.", "structure": {"cell": {"a": 3.905, "c": 15.957}, "sites": [["Ba", "1a", 0, 0, 0], ["Ba", "2g", 0, 0, 0.2651], ["Y", "1b", 0, 0, 0.5], ["Zn", "2h", 0.5, 0.5, 0.1296], ["Zn", "2h", 0.5, 0.5, 0.4123]], "relaxed_in": "r²SCAN", "starting_structure": "a guess, made by putting other elements into a known structure and scaling its cell"}, "values": {"plasma_frequency_eV": 3.77, "rms_fermi_velocity_1e5_m_per_s": 5.23, "resistivity_times_mean_free_path_1e-16_ohm_m2": 18.7, "lowest_plasma_frequency_eV": 1.89, "highest_plasma_frequency_eV": 4.43, "resistivity_times_mean_free_path_along_best_axis_1e-16_ohm_m2": 13.8, "resistivity_times_mean_free_path_along_worst_axis_1e-16_ohm_m2": 67.3}, "ground_state": {"method": "r²SCAN", "program": "dft", "energy_above_hull_meV_per_atom": 86, "magnetic_order": "none"}, "notes_on_the_results": {"notes": ["The plasma frequency is 4.43 eV in the ab plane and 1.89 along c, with a root mean square of 3.77. On their own k-mesh, these sums have 0.61 states per eV and atom at the Fermi level.", "The resistivity times λ is 13.8 × 10⁻¹⁶ Ω m² in the ab plane and 67.3 along c, with a harmonic mean of 18.7.", "The remaining notes are on the crystal's structure and ground state.", "The crystal's relaxation moved far from the starting structure."]}, "run_times": {"this_property": ["r²SCAN single point with band energies (8 atoms, 196 k-points, bands at 44 k-points): 13 s on 4 vCPUs (AMD EPYC).", "r²SCAN single point with band energies, 8 runs (8 atoms, 196 k-points): from 7 s (bands at 98 k-points) to 27 s (bands at 1,377 k-points) on 16 vCPUs (AMD EPYC), summing to 1.9 min.", "BoltzTraP2, band interpolation and Boltzmann transport, 5 runs (8 atoms, 9 bands): from 5 s (44 irreducible k-points) to 17 s (1,377 irreducible k-points) on 4 vCPUs (AMD EPYC), summing to 41 s.", "Together these used 34 vCPU-minutes."]}}